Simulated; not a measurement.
{"formula": "AuAsTeO6", "space_group": "P-31c", "property": "phonon spectrum", "method": {"name": "harmonic phonons by finite displacements in r²SCAN", "program": "Our DFT code for the forces and phonopy 4.13 for the interpolation, with our own scripts for the force constants and sums", "known_error": "In our tests of r²SCAN, 11 of 136 crystals with a measured structure had an imaginary mode, and in 7 crystals whose lowest mode was at 20i to 73i cm⁻¹, VASP's lay within 9 cm⁻¹ of it."}, "notes": ["The force constants are from frozen waves at 4 distinct wavevectors, on a superlattice that is at least 10 Å across. The softest waves were calculated again with more k-points.", "The electrons are smeared by 0.15 eV, which weakens any anomaly that comes from the Fermi surface.", "The zone's boundary is listed only where a wave doubles the cell.", "In a metal an imaginary mode can depend on the functional: in our test on a compound without moments, one of about 70i cm⁻¹ in r²SCAN was a real 75 in PBEsol.", "The k-points can move a metal's low modes far: in our tests a denser mesh raised one by half in one metal, and made a large imaginary one real in another.", "The dispersion's lines are in the reciprocal axes of the conventional cell, and run from Γ up to the wave that doubles the primitive cell. A point with * is interpolated, which is least sure for the lowest branches, and can make a real mode imaginary.", "A negative frequency is an imaginary one.", "The values leave out spin–orbit coupling."], "caution": "Some of these results are doubtful; see the notes after them.", "values": {"has_imaginary_modes": true, "most_imaginary_frequency_cm-1": -41, "most_imaginary_at": "Γ", "highest_frequency_cm-1": 694, "optical_frequencies_at_gamma_cm-1": [-41, -41, 36, 36, 52, 52, 78, 83, 86, 158, 161, 228, 228, 228, 228, 277, 279, 320, 322, 326, 326, 328, 328, 367, 367, 367, 367, 450, 450, 470, 470, 514, 514, 517, 517, 566, 566, 578, 585, 585, 589, 632, 634, 646, 664, 665, 670, 670, 680, 681, 681], "frequencies_at_zone_boundary_cm-1": {"A": [-24, -24, -24, -24, 43, 43, 43, 43, 48, 48, 91, 91, 160, 160, 228, 228, 228, 228, 278, 278, 321, 321, 327, 327, 327, 327, 367, 367, 367, 367, 461, 461, 461, 461, 515, 515, 515, 515, 574, 574, 574, 574, 586, 586, 632, 632, 662, 662, 665, 665, 676, 676, 676, 676], "M": [30, 35, 39, 42, 64, 68, 68, 69, 71, 110, 117, 130, 220, 221, 224, 228, 235, 238, 271, 279, 280, 281, 282, 288, 301, 307, 384, 386, 394, 402, 477, 478, 488, 491, 508, 524, 536, 560, 576, 590, 590, 591, 603, 616, 627, 630, 634, 644, 657, 662, 682, 684, 687, 694], "L": [35, 35, 37, 37, 68, 68, 68, 68, 95, 95, 123, 123, 222, 222, 225, 225, 236, 236, 273, 273, 281, 281, 286, 286, 304, 304, 385, 385, 398, 398, 476, 476, 490, 490, 516, 516, 548, 548, 579, 579, 593, 593, 609, 609, 627, 627, 642, 642, 659, 659, 683, 683, 691, 691]}, "dispersion_cm-1": {"(ζ, 0, 0)": {"ζ = 0": [-41, -41, 0, 0, 0, 36, 36, 52, 52, 78, 83, 86, 158, 161, 227, 227, 228, 228, 277, 279, 320, 322, 326, 326, 328, 328, 367, 367, 367, 367, 450, 450, 470, 470, 514, 514, 517, 517, 566, 566, 578, 585, 585, 589, 632, 634, 646, 664, 665, 670, 670, 680, 681, 681], "ζ = 1/4*": [-21, 27, 37, 37, 43, 55, 56, 69, 70, 76, 132, 133, 153, 154, 225, 228, 233, 236, 271, 276, 298, 302, 317, 318, 324, 325, 374, 376, 378, 382, 468, 473, 474, 481, 507, 512, 548, 553, 561, 571, 579, 582, 586, 590, 634, 636, 637, 660, 663, 666, 679, 681, 683, 686], "ζ = 1/2": [30, 35, 39, 42, 64, 68, 68, 69, 71, 110, 117, 130, 220, 221, 224, 228, 235, 238, 271, 279, 280, 281, 282, 288, 301, 307, 384, 386, 394, 402, 477, 478, 488, 491, 508, 524, 536, 560, 576, 590, 590, 591, 603, 616, 627, 630, 634, 644, 657, 662, 682, 684, 687, 694]}, "(ζ, ζ, 0)": {"ζ = 0": [-41, -41, 0, 0, 0, 36, 36, 52, 52, 78, 83, 86, 158, 161, 227, 227, 228, 228, 277, 279, 320, 322, 326, 326, 328, 328, 367, 367, 367, 367, 450, 450, 470, 470, 514, 514, 517, 517, 566, 566, 578, 585, 585, 589, 632, 634, 646, 664, 665, 670, 670, 680, 681, 681], "ζ = 1/3*": [34, 34, 39, 39, 68, 70, 97, 97, 120, 120, 149, 158, 199, 199, 215, 216, 216, 224, 266, 266, 276, 276, 311, 311, 322, 323, 346, 346, 409, 418, 474, 475, 498, 498, 521, 524, 540, 540, 567, 567, 607, 616, 616, 620, 628, 628, 635, 635, 657, 657, 687, 687, 689, 689], "ζ = 1/2": [30, 35, 39, 42, 64, 68, 68, 69, 71, 110, 117, 130, 220, 221, 224, 228, 235, 238, 271, 279, 280, 281, 282, 288, 301, 307, 384, 386, 394, 402, 477, 478, 488, 491, 508, 524, 536, 560, 576, 590, 590, 591, 603, 616, 627, 630, 634, 644, 657, 662, 682, 684, 687, 694]}, "(0, 0, ζ)": {"ζ = 0": [-41, -41, 0, 0, 0, 36, 36, 52, 52, 78, 83, 86, 158, 161, 227, 227, 228, 228, 277, 279, 320, 322, 326, 326, 328, 328, 367, 367, 367, 367, 450, 450, 470, 470, 514, 514, 517, 517, 566, 566, 578, 585, 585, 589, 632, 634, 646, 664, 665, 670, 670, 680, 681, 681], "ζ = 1/4*": [-36, -36, -12, -12, 25, 38, 38, 49, 49, 66, 88, 89, 159, 161, 227, 227, 228, 228, 278, 279, 320, 321, 327, 327, 328, 328, 367, 367, 367, 367, 453, 453, 467, 467, 514, 514, 516, 516, 568, 568, 581, 581, 581, 588, 632, 633, 651, 664, 664, 672, 672, 676, 680, 680], "ζ = 1/2": [-24, -24, -24, -24, 43, 43, 43, 43, 48, 48, 91, 91, 160, 160, 228, 228, 228, 228, 278, 278, 321, 321, 327, 327, 327, 327, 367, 367, 367, 367, 461, 461, 461, 461, 515, 515, 515, 515, 574, 574, 574, 574, 586, 586, 632, 632, 662, 662, 665, 665, 676, 676, 676, 676]}}, "density_of_states": {"bin_width_cm-1": 40, "percent_of_modes": [7, 8, 3, 5, 1, 8, 5, 8, 4, 5, 2, 5, 6, 3, 9, 7, 7, 6], "percent_imaginary": 0.4}, "mean_frequency_cm-1": null, "zero_point_energy_meV_per_atom": null, "vibrational_entropy_J_per_K_mol_atoms": null, "isochoric_heat_capacity_J_per_K_mol_atoms": null}, "structure": {"cell": {"a": 5.04, "c": 10.705}, "sites": [["Au", "2b", 0, 0, 0], ["As", "2c", "1/3", "2/3", 0.25], ["Te", "2d", "2/3", "1/3", 0.25], ["O", "12i", 0.0136, 0.3844, 0.1513]], "relaxed_in": "r²SCAN", "starting_structure": "a guess, made by putting other elements into a known structure and scaling its cell"}, "ground_state": {"method": "r²SCAN", "program": "our DFT code", "energy_above_hull_meV_per_atom": 132, "magnetic_order": "none"}, "notes_on_the_results": {"notes": ["There are imaginary modes at 2 of the 4 wavevectors that were calculated. The lowest calculated mode is 41i cm⁻¹ at Γ. It has 42% of its kinetic energy on Te, 34% on O and 24% on As, and moves the atoms mostly perpendicular to c. So the crystal, as calculated, would distort at 0 K, unless zero-point motion prevents it. Heat can make such a structure stable, which harmonic phonons can't show.", "The sums over the modes don't count as values, since they need every mode to be real. With every imaginary mode, which is 0.4% of all, taken as a real one of the same size, the sums over the zone give a mean frequency of 374 cm⁻¹, a zero-point energy of 69.5 meV per atom, and at 298 K an entropy of 21.7 and a heat capacity of 18.4 J/(K·mol of atoms). The lowest gap in the spectrum runs from 243 to 265 cm⁻¹.", "It's calculated as a metal, without LO–TO splitting, so if the real crystal has a gap, the top of each band of modes may be too low.", "The remaining notes are on the crystal's structure and ground state.", "The ground state's bands, in r²SCAN, touch or overlap only slightly, and that functional can close a real gap.", "Spin–orbit coupling takes the ground state's density of states at the Fermi level from 0.08 to 0.11 per eV per atom."]}, "run_times": {"this_property": ["Our DFT code, r²SCAN single point, 66 runs: from 14 s (18 atoms, 216 k-points) to 82 s (36 atoms, 216 k-points) on 16 vCPUs, summing to 41 min.", "phonopy, phonon spectrum and thermal properties from given force constants (18 atoms): 2 s on 4 vCPUs (AMD EPYC).", "phonopy, phonon density of states from given force constants (18 atoms): 2 s on 4 vCPUs (AMD EPYC).", "phonopy, phonon dispersion from given force constants (18 atoms): 2 s on 4 vCPUs (AMD EPYC).", "Together these used 11 vCPU-hours."]}}